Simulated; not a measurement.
{"material": "P6/mmm HfB₂(10-11) on R-3m B₆As(10-11)", "family": "metals on semiconductors and insulators", "design": {"substrate": "B6As", "film": "HfB2", "fit": 1}, "method": "One abrupt interface between two stoichiometric slabs in vacuum, at 0 K, with the film strained to the substrate. Indices are on the axes of each space group's standard setting. Each crystal was relaxed beforehand in r²SCAN+rVV10 in VASP. The learned potential PET-MAD ranked its faces and endings, and with D3 chose the arrangement, and but for magnetic metals and some other magnets set the film's thinning and inner displacements and each slab's far face, which DFT holds as they are. r²SCAN+rVV10 in our DFT code (PAW, 480 eV, dipole correction) relaxed up to 6 Å on each side of the interface, and the same atoms of each slab alone, for up to three pairs of endings. The values are those of the pair with the highest work of separation less the cost of its two cuts, which is the potential's less what the bare slabs gain in DFT. Band edges are those of the unstrained bulk crystals in HSE06, plus any spin–orbit shift from r²SCAN in VASP, lined up by the atoms' potentials in each slab's middle, and followed to the interface along any field there.", "check_against_measurements": {"summary": "The barriers were compared with published measurements on 249 pairs, whatever face was measured and with a pair's two barriers related by its measured gap, and were 0.45 eV off for electrons and 0.53 for holes (root mean square), with the largest misses on wide gaps. Their differences between two substrates under one metal beat predicting none, though for electrons only narrowly without the gaps of over 5 eV, but those between two metals on one substrate didn't: they were 0.44 eV off against 0.38, though 70% of those measured at 0.2 eV or more had the right sign. The works were compared with those of 62 pairs, mostly from liquid drops on ceramics or glass and then raised by 28% (the median by which the solid metals' calculated surface energies exceed their liquids' measured surface tensions), and were 0.76 J/m² too high on average, most of all on nitrides, SiC and diamond, and their differences were worse than predicting none (1.04 against 0.54 J/m²). The dipole is unchecked. Where two metals' barriers were calculated to differ by 0.65 eV or more, the measured difference was typically a third of that, so a ranking of metals is the calculation's, and may not hold in real contacts. The 25 electron barriers that were calculated at 0.6 eV or less, with 1.5 eV or more for holes, were 0.5 eV too low on average. About a fifth of the library was added after this comparison: most of its magnets, ordered alloys and semimetals, every crystal of over 24 atoms, and those with Pr, Nd or a noble gas. Eleven electron barriers with those metals, seven of them Cr's, were then 0.77 eV off, or 0.43 without Cr on BN, which was 2.2 eV too low. Three more were stopped unfinished.", "properties": {"electron barrier": {"bar": "missed, with an error in a change of substrate of 0.63 eV, against a bar of 0.40 and 1.31 for predicting no change", "least_change_taken_as_resolved": "0.65 eV"}, "hole barrier": {"bar": "missed, with an error in a change of substrate of 0.80 eV, against a bar of 0.40 and 1.71 for predicting no change", "least_change_taken_as_resolved": "0.8 eV"}}, "failed": {"a barrier's change between two metals on one substrate": "an error of 0.44 eV, against a bar of 0.40 and 0.38 for predicting no change", "work of separation": "an error in a change of 1.04 J/m², against a bar of 0.45 and 0.54 for predicting no change"}}, "known_limit": "Against measurements of liquid metals on crystals with a gap, this method's works of separation did worse than predicting no change. They are those of ideal, clean faces, and can be many times the measured ones, above all on diamond, SiC and nitrides.", "warnings": ["Nothing tests how far the two crystals would react in time, or whether this interface could be grown. Other faces, endings or oxygen contents can give very different values."], "caution": "Some of these results are doubtful; see the notes after them.", "substrate": {"formula": "B6As", "space_group": "R-3m", "lattice_lengths_A": [6.13, 6.13, 11.879], "face": "(10-11)", "cells_in_the_ending": 1, "outer_planes_before_relaxing": "As, B₂ at 0.5 Å, B₂ at 1.1 Å, B₄ at 1.9 Å", "on_the_relaxed_bare_face": "each element's outermost atom lies at a depth of 0.0 Å for As and 0.8 Å for B", "hse06_gap_eV": 3.39, "r2scan_rvv10_gap_without_spin_orbit_coupling_eV": 2.84, "spin_orbit_coupling_included": true, "bare_ionisation_energy_eV": 7.12, "bare_electron_affinity_eV": 3.73}, "film": {"formula": "HfB2", "space_group": "P6/mmm", "lattice_lengths_A": [3.133, 3.133, 3.475], "face": "(10-11)", "cells_in_the_ending": 1, "outer_planes_before_relaxing": "B, Hf at 0.4 Å, B at 0.7 Å, B at 2.1 Å", "on_the_relaxed_bare_face": "each element's outermost atom lies at a depth of 0.0 Å for B and 0.2 Å for Hf", "note": "The lattice lengths are the unstrained crystal's, and the bare levels the strained film's.", "bare_work_function_eV": 4.33}, "fit": "4 cells of HfB₂(10-11) on 2 of B₆As(10-11), with [1-210] along [1-210], in 53.2 Å² and 184 atoms; the film is strained by −1.6% and −2.2% in the plane and +0.4% along its normal", "values": {"electron_barrier_eV": 1.66, "hole_barrier_eV": 1.73, "work_of_separation_J_per_m2": 2.29, "shortest_distance_across_A": 1.99, "interface_dipole_eV": -1.06}, "standard_errors": {}, "definitions": {"electron_barrier_eV": "The substrate's conduction edge less the Fermi level.", "hole_barrier_eV": "The Fermi level less the substrate's valence edge.", "work_of_separation_J_per_m2": "The energy to part the interface into two relaxed slabs, with the film still strained.", "shortest_distance_across_A": "The shortest distance between an atom of the substrate and one of the film.", "interface_dipole_eV": "How far joining raises the film's levels against the substrate's, from where a common vacuum level puts them."}, "search": ["the learned potential PET-MAD, with D3's dispersion, relaxed 32 placings, and has a work of separation of 2.79 J/m² for this one", "B₆As ends, before relaxing and in one cell of its face, in As, B₂ at 0.5 Å, B₂ at 1.1 Å, B₄ at 1.9 Å", "HfB₂ ends, before relaxing and in one cell of its face, in B, Hf at 0.4 Å, B at 0.7 Å, B at 2.1 Å"], "other_endings": [], "bonding": "shortest distance across 1.99 Å (B–As, the film's atom first); contacts within 1.17 times their covalent radii and 0.7 Å of both atoms' shortest: B–As 3.8 per nm² at 1.99 Å, Hf–B 3.8 per nm² at 2.51 Å, Hf–As 3.8 per nm² at 2.68 Å", "structure": {"cell_A": [[-3.538, 5.006, 0.0], [-7.084, -5.006, 0.0], [0.0, 0.0, 44.8]], "symbols": "As B B B B B B B B B B B B As As B B B B B B B B B B B B As As B B B B B B B B B B B B As As B B B B B B B B B B B B As As B B B B B B B B B B B B As As B B B B B B B B B B B B As As B B B B B B B B B B B B As As B B B B B B B B B B B B As B Hf B B Hf B B Hf B B Hf B B Hf B B Hf B B Hf B B Hf B B Hf B B Hf B B Hf B B Hf B B Hf B B Hf B B Hf B B Hf B B Hf B B Hf B B Hf B B Hf B B Hf B B Hf B B Hf B B Hf B", "substrate_atoms": 112, "positions_from_the_learned_potential_A": [[-6.36, -0.75, 6.7], [-1.94, 2.38, 7.57], [-3.3, 1.42, 7.65], [-3.49, 3.08, 7.98], [-1.79, 0.68, 7.98], [-7.91, -3.06, 8.85], [-9.07, -1.42, 8.85], [-4.42, 1.8, 8.94], [-3.31, 0.24, 8.94], [-1.82, 0.76, 9.75], [-3.43, 3.04, 9.75], [-1.88, 2.43, 10.21], [-3.32, 1.41, 10.44], [-6.19, -0.62, 10.84], [-7.97, -1.88, 11.8], [-3.74, 1.11, 12.16], [-5.2, 0.08, 12.41], [-7.01, -3.26, 12.87], [-8.95, -0.51, 12.87], [-2.64, 0.73, 13.66], [-3.74, 2.28, 13.66], [-0.89, 0.53, 13.81], [-3.33, 3.99, 13.81], [-8.91, -0.49, 14.6], [-6.97, -3.23, 14.6], [-3.64, 1.18, 15.05], [-5.11, 0.15, 15.31], [-7.96, -1.87, 15.67], [-2.66, 1.88, 16.64], [-5.51, -0.14, 17.0], [-6.97, -1.17, 17.26], [-1.7, 0.49, 17.71], [-3.64, 3.24, 17.71], [-9.72, -0.53, 18.5], [-7.28, -3.98, 18.5], [-7.97, -0.72, 18.65], [-6.88, -2.27, 18.65], [-3.6, 3.27, 19.44], [-1.66, 0.52, 19.44], [-5.41, -0.07, 19.9], [-6.88, -1.11, 20.15], [-2.64, 1.88, 20.5], [-4.44, 0.66, 21.48], [-7.26, -1.4, 21.85], [-8.72, -2.45, 22.09], [-8.76, -0.8, 22.56], [-7.16, -3.03, 22.53], [-6.18, -1.77, 23.36], [-7.25, -0.26, 23.37], [-2.66, 2.99, 23.48], [-1.54, 1.45, 23.45], [-7.11, -3.03, 24.23], [-8.69, -0.83, 24.26], [-7.15, -1.38, 24.83], [-8.59, -2.47, 24.94], [-4.39, 0.79, 25.22], [-4.59, 4.26, 6.7], [-7.25, 2.38, 7.57], [-8.61, 1.42, 7.65], [-5.27, -1.92, 7.98], [-7.11, 0.68, 7.98], [-6.13, 1.94, 8.85], [-3.76, -1.42, 8.85], [-6.19, -3.21, 8.94], [-8.63, 0.24, 8.94], [-7.13, 0.76, 9.75], [-5.21, -1.96, 9.75], [-3.65, -2.58, 10.21], [-5.09, -3.6, 10.44], [-0.88, -0.62, 10.84], [-6.19, 3.13, 11.8], [-9.05, 1.11, 12.16], [-10.51, 0.08, 12.41], [-5.24, 1.75, 12.87], [-3.64, -0.51, 12.87], [-7.95, 0.73, 13.66], [-5.51, -2.73, 13.66], [-6.2, 0.53, 13.81], [-5.11, -1.02, 13.81], [-3.6, -0.49, 14.6], [-5.2, 1.77, 14.6], [-8.95, 1.18, 15.05], [-10.42, 0.15, 15.31], [-6.19, 3.14, 15.67], [-7.97, 1.88, 16.64], [-3.74, 4.87, 17.0], [-5.2, 3.83, 17.26], [-7.01, 0.49, 17.71], [-5.41, -1.77, 17.71], [-4.41, -0.53, 18.5], [-5.51, 1.02, 18.5], [-2.66, -0.72, 18.65], [-5.11, 2.74, 18.65], [-5.38, -1.74, 19.44], [-6.97, 0.52, 19.44], [-3.64, 4.93, 19.9], [-5.11, 3.9, 20.15], [-7.95, 1.88, 20.5], [-9.71, 0.6, 21.48], [-1.98, -1.37, 21.85], [-3.45, -2.4, 22.09], [-3.47, -0.73, 22.53], [-5.44, 2.03, 22.56], [-4.43, 3.26, 23.38], [-1.96, -0.23, 23.36], [-4.46, -1.94, 23.45], [-6.92, 1.5, 23.49], [-5.45, 2.1, 24.26], [-3.46, -0.69, 24.23], [-1.92, -1.27, 24.83], [-3.42, -2.27, 24.94], [-9.58, 0.6, 25.22], [-3.32, -1.42, 38.1], [-4.48, 3.39, 37.83], [-6.47, 1.98, 37.59], [-7.4, 1.33, 36.06], [-3.21, -1.33, 35.68], [-4.32, 3.51, 35.37], [-5.21, 2.88, 33.92], [-7.21, 1.47, 33.57], [-3.0, -1.19, 33.22], [-3.9, -1.82, 31.78], [-5.0, 3.03, 31.43], [-7.0, 1.62, 31.07], [-1.69, -0.27, 29.64], [-3.69, -1.7, 29.3], [-4.79, 3.17, 28.94], [-5.67, 2.5, 27.56], [-1.47, -0.13, 27.04], [-3.42, -1.64, 26.78], [-7.75, -2.67, 38.1], [-5.37, -2.87, 37.83], [-7.36, -4.27, 37.59], [-1.2, 0.08, 36.06], [-7.63, -2.58, 35.68], [-5.21, -2.75, 35.37], [-6.1, -3.38, 33.92], [-1.02, 0.22, 33.57], [-7.43, -2.44, 33.22], [-8.33, -3.08, 31.78], [-5.89, -3.22, 31.43], [-0.8, 0.37, 31.08], [-6.13, -1.51, 29.64], [-8.15, -2.91, 29.3], [-5.7, -3.05, 28.93], [-6.65, -3.65, 27.55], [-5.92, -1.35, 27.04], [-8.0, -2.68, 26.78], [-5.09, 1.09, 38.1], [-2.71, 0.89, 37.83], [-4.71, -0.52, 37.59], [-5.63, -1.17, 36.06], [-4.97, 1.17, 35.68], [-2.55, 1.01, 35.37], [-3.44, 0.38, 33.92], [-5.44, -1.03, 33.57], [-4.77, 1.31, 33.22], [-5.67, 0.68, 31.78], [-3.23, 0.52, 31.43], [-5.23, -0.89, 31.08], [-3.46, 2.23, 29.63], [-5.44, 0.81, 29.32], [-3.01, 0.64, 28.93], [-3.88, -0.05, 27.55], [-3.28, 2.37, 27.1], [-5.26, 0.92, 27.0], [-9.51, -0.17, 38.1], [-7.14, -0.36, 37.83], [-9.13, -1.77, 37.59], [-2.97, 2.59, 36.06], [-9.4, -0.08, 35.68], [-6.98, -0.24, 35.37], [-7.87, -0.88, 33.92], [-2.78, 2.72, 33.57], [-9.2, 0.06, 33.22], [-10.1, -0.57, 31.78], [-7.66, -0.72, 31.43], [-2.57, 2.87, 31.07], [-7.9, 0.99, 29.63], [-9.9, -0.4, 29.32], [-7.45, -0.58, 28.94], [-8.38, -1.18, 27.56], [-7.7, 1.12, 27.1], [-9.74, -0.26, 27.0]], "relaxed_positions_A": [[-6.36, -0.75, 6.7], [-1.94, 2.38, 7.57], [-3.3, 1.42, 7.65], [-3.49, 3.08, 7.98], [-1.79, 0.68, 7.98], [-7.91, -3.06, 8.85], [-9.07, -1.42, 8.85], [-4.42, 1.8, 8.94], [-3.31, 0.24, 8.94], [-1.82, 0.76, 9.75], [-3.43, 3.04, 9.75], [-1.88, 2.43, 10.21], [-3.32, 1.41, 10.44], [-6.19, -0.62, 10.84], [-7.97, -1.88, 11.8], [-3.74, 1.11, 12.16], [-5.2, 0.08, 12.41], [-7.01, -3.26, 12.87], [-8.95, -0.51, 12.87], [-2.64, 0.73, 13.66], [-3.74, 2.28, 13.66], [-0.89, 0.53, 13.81], [-3.33, 3.99, 13.81], [-8.91, -0.49, 14.6], [-6.97, -3.23, 14.6], [-3.64, 1.18, 15.05], [-5.11, 0.15, 15.31], [-7.96, -1.87, 15.67], [-2.66, 1.88, 16.64], [-5.51, -0.14, 17.0], [-6.97, -1.17, 17.26], [-1.7, 0.49, 17.71], [-3.64, 3.24, 17.71], [-9.72, -0.53, 18.5], [-7.28, -3.98, 18.5], [-7.97, -0.72, 18.65], [-6.88, -2.27, 18.65], [-3.6, 3.27, 19.44], [-1.66, 0.52, 19.44], [-5.41, -0.07, 19.9], [-6.88, -1.11, 20.15], [-2.65, 1.88, 20.51], [-4.45, 0.65, 21.49], [-7.26, -1.41, 21.85], [-8.73, -2.46, 22.09], [-8.76, -0.8, 22.57], [-7.16, -3.04, 22.54], [-6.18, -1.78, 23.36], [-7.25, -0.26, 23.38], [-2.66, 2.99, 23.49], [-1.54, 1.45, 23.46], [-7.11, -3.05, 24.25], [-8.68, -0.84, 24.28], [-7.13, -1.38, 24.85], [-8.58, -2.48, 24.96], [-4.39, 0.81, 25.25], [-4.59, 4.26, 6.7], [-7.25, 2.38, 7.57], [-8.61, 1.42, 7.65], [-5.27, -1.92, 7.98], [-7.11, 0.68, 7.98], [-6.13, 1.94, 8.85], [-3.76, -1.42, 8.85], [-6.19, -3.21, 8.94], [-8.63, 0.24, 8.94], [-7.13, 0.76, 9.75], [-5.21, -1.96, 9.75], [-3.65, -2.58, 10.21], [-5.09, -3.6, 10.44], [-0.88, -0.62, 10.84], [-6.19, 3.13, 11.8], [-9.05, 1.11, 12.16], [-10.51, 0.08, 12.41], [-5.24, 1.75, 12.87], [-3.64, -0.51, 12.87], [-7.95, 0.73, 13.66], [-5.51, -2.73, 13.66], [-6.2, 0.53, 13.81], [-5.11, -1.02, 13.81], [-3.6, -0.49, 14.6], [-5.2, 1.77, 14.6], [-8.95, 1.18, 15.05], [-10.42, 0.15, 15.31], [-6.19, 3.14, 15.67], [-7.97, 1.88, 16.64], [-3.74, 4.87, 17.0], [-5.2, 3.83, 17.26], [-7.01, 0.49, 17.71], [-5.41, -1.77, 17.71], [-4.41, -0.53, 18.5], [-5.51, 1.02, 18.5], [-2.66, -0.72, 18.65], [-5.11, 2.74, 18.65], [-5.38, -1.74, 19.44], [-6.97, 0.52, 19.44], [-3.64, 4.93, 19.9], [-5.11, 3.9, 20.15], [-7.96, 1.88, 20.51], [-9.72, 0.6, 21.49], [-1.98, -1.37, 21.85], [-3.46, -2.4, 22.09], [-3.48, -0.73, 22.54], [-5.44, 2.03, 22.57], [-4.43, 3.26, 23.38], [-1.96, -0.22, 23.36], [-4.46, -1.94, 23.46], [-6.92, 1.5, 23.49], [-5.45, 2.11, 24.28], [-3.47, -0.68, 24.25], [-1.91, -1.26, 24.85], [-3.43, -2.25, 24.96], [-9.55, 0.6, 25.25], [-3.32, -1.42, 38.17], [-4.49, 3.39, 37.9], [-6.48, 1.98, 37.67], [-7.4, 1.33, 36.13], [-3.21, -1.33, 35.76], [-4.32, 3.51, 35.45], [-5.22, 2.88, 34.0], [-7.22, 1.47, 33.64], [-3.01, -1.19, 33.29], [-3.91, -1.82, 31.86], [-5.01, 3.02, 31.51], [-7.01, 1.61, 31.14], [-1.7, -0.28, 29.69], [-3.69, -1.71, 29.36], [-4.82, 3.16, 29.0], [-5.7, 2.49, 27.61], [-1.5, -0.14, 27.07], [-3.46, -1.65, 26.86], [-7.75, -2.67, 38.17], [-5.38, -2.87, 37.9], [-7.37, -4.27, 37.67], [-1.21, 0.08, 36.13], [-7.64, -2.58, 35.76], [-5.21, -2.75, 35.45], [-6.11, -3.38, 34.0], [-1.02, 0.22, 33.64], [-7.43, -2.44, 33.29], [-8.33, -3.08, 31.86], [-5.9, -3.23, 31.5], [-0.82, 0.36, 31.15], [-6.14, -1.52, 29.69], [-8.15, -2.91, 29.36], [-5.72, -3.07, 28.98], [-6.69, -3.67, 27.61], [-5.95, -1.37, 27.07], [-8.02, -2.72, 26.86], [-5.09, 1.09, 38.17], [-2.72, 0.89, 37.9], [-4.71, -0.52, 37.67], [-5.63, -1.17, 36.13], [-4.98, 1.17, 35.76], [-2.56, 1.01, 35.45], [-3.45, 0.37, 34.0], [-5.45, -1.04, 33.64], [-4.78, 1.31, 33.29], [-5.67, 0.68, 31.86], [-3.24, 0.52, 31.5], [-5.24, -0.89, 31.15], [-3.48, 2.23, 29.68], [-5.45, 0.8, 29.36], [-3.03, 0.63, 28.98], [-3.91, -0.08, 27.61], [-3.29, 2.37, 27.14], [-5.27, 0.91, 27.04], [-9.52, -0.17, 38.17], [-7.15, -0.36, 37.9], [-9.14, -1.77, 37.67], [-2.98, 2.59, 36.13], [-9.41, -0.08, 35.76], [-6.98, -0.25, 35.45], [-7.88, -0.88, 34.0], [-2.79, 2.72, 33.64], [-9.2, 0.06, 33.29], [-10.1, -0.57, 31.86], [-7.67, -0.73, 31.51], [-2.58, 2.86, 31.14], [-7.91, 0.98, 29.68], [-9.91, -0.4, 29.36], [-7.48, -0.59, 29.0], [-8.4, -1.2, 27.61], [-7.72, 1.11, 27.14], [-9.75, -0.26, 27.04]], "largest_force_eV_per_A": 0.033}, "notes_on_the_results": {"warnings": ["Alone, the slab of B₆As has states deep in its gap, as a face that isn't fully reconstructed does. Its bare levels, the dipole and the work may therefore be far from a real surface's, and so may the line-up where the crystals hardly bond."]}, "run_times": ["structure search with the learned potential PET-MAD and D3 (184 atoms): 433 s on 16 vCPUs (AMD EPYC).", "r²SCAN+rVV10 potentials and edges of a bulk crystal in our DFT code (14 atoms): 6 s on 16 vCPUs (AMD EPYC).", "HSE06 band edges of a bulk crystal in our DFT code (14 atoms): 7 s on 16 vCPUs (AMD EPYC).", "r²SCAN+rVV10 relaxation of a slab in our DFT code, 3 runs (72 to 184 atoms): 86 to 690 s each on 16 vCPUs (AMD EPYC, Intel Xeon).", "r²SCAN+rVV10 single point of a slab in our DFT code, 3 runs (72 to 184 atoms): 83 to 368 s each on 16 vCPUs (AMD EPYC, Intel Xeon)."]}